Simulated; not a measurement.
{"material": "R-3m CaCN₂(01-12) on I4/mmm Ba₂SnO₄(001)", "family": "junctions of semiconductors and insulators", "design": {"substrate": "Ba2SnO4", "film": "CaCN2", "fit": 1}, "method": "One abrupt interface between two stoichiometric slabs in vacuum, at 0 K, with the film strained to the substrate. Indices are on the axes of each space group's standard setting. Each crystal was relaxed beforehand in r²SCAN+rVV10 in VASP. The learned potential PET-MAD ranked its faces and endings, and with D3 chose the arrangement, and but for magnetic metals and some other magnets set the film's thinning and inner displacements and each slab's far face, which DFT holds as they are. r²SCAN+rVV10 in our DFT code (PAW, 480 eV, dipole correction) relaxed up to 6 Å on each side of the interface, and the same atoms of each slab alone, for up to three pairs of endings. The values are those of the pair with the highest work of separation less the cost of its two cuts, which is the potential's less what the bare slabs gain in DFT. Band edges are those of the unstrained bulk crystals in HSE06, plus any spin–orbit shift from r²SCAN in VASP, lined up by the atoms' potentials in each slab's middle, and followed to the interface along any field there.", "check_against_measurements": {"summary": "The valence offsets were compared with published measurements on 103 pairs, whatever face was measured, and the conduction offsets on 40, many of them derived from measured gaps. They were 0.91 and 0.93 eV off (root mean square). Half of the valence offsets were within 0.38 eV, but 19 missed by over 1 eV, and the worst by 3.9 eV. Sorted afterwards, those with a face that is said to be made neutral by a partly filled plane, or with a warning of a field, did no better than predicting no change, and those with a gap of over 6 eV were about 1.2 eV off. The work and the dipole are unchecked. About a fifth of the library was added after this comparison: most of its magnets, ordered alloys and semimetals, every crystal of over 24 atoms, and those with Pr, Nd or a noble gas.", "properties": {"valence offset": {"bar": "missed, with a mean error in a change of 0.92 eV, against a bar of 0.35 and 1.76 for predicting no change", "least_change_taken_as_resolved": "0.95 eV"}, "conduction offset": {"bar": "missed, with a mean error in a change of 0.70 eV, against a bar of 0.35 and 1.42 for predicting no change", "least_change_taken_as_resolved": "0.95 eV"}}}, "known_limit": "Our DFT code often warns that a k-mesh, which is shifted off Γ, lacks the crystal's symmetry. For 107 bulk crystals with that warning, the HSE06 gaps were within 0.1 eV of VASP's. Its effect on the slabs is untested.", "warnings": ["Nothing tests how far the two crystals would react in time, or whether this interface could be grown. Other faces, endings or oxygen contents can give very different values."], "substrate": {"formula": "Ba2SnO4", "space_group": "I4/mmm", "lattice_lengths_A": [4.144, 4.144, 13.277], "face": "(001)", "cells_in_the_ending": 1, "outer_planes_before_relaxing": "BaO, SnO₂ at 2.1 Å", "on_the_relaxed_bare_face": "each element's outermost atom lies at a depth of 0.0 Å for O, 0.1 Å for Ba and 2.0 Å for Sn", "hse06_gap_eV": 4.42, "r2scan_rvv10_gap_without_spin_orbit_coupling_eV": 3.47, "spin_orbit_coupling_included": true, "bare_ionisation_energy_eV": 4.86, "bare_electron_affinity_eV": 0.44}, "film": {"formula": "CaCN2", "space_group": "R-3m", "lattice_lengths_A": [3.667, 3.667, 14.834], "face": "(01-12)", "cells_in_the_ending": 1, "outer_planes_before_relaxing": "N, CaC at 0.5 Å, N at 1.0 Å, N at 2.9 Å", "on_the_relaxed_bare_face": "each element's outermost atom lies at a depth of 0.0 Å for N, 0.2 Å for C and 0.3 Å for Ca", "note": "The lattice lengths are the unstrained crystal's, and the bare levels the strained film's.", "hse06_gap_eV": 4.85, "r2scan_rvv10_gap_without_spin_orbit_coupling_eV": 3.92, "spin_orbit_coupling_included": false, "bare_ionisation_energy_eV": 5.36, "bare_electron_affinity_eV": 0.5}, "fit": "5 cells of CaCN₂(01-12) on 6 of Ba₂SnO₄(001), with [4-3-11] along [2-10], in 103.0 Å² and 266 atoms; the film is strained by +3.4% and +1.1% in the plane and −2.1% along its normal", "values": {"valence_offset_eV": 0.51, "conduction_offset_eV": 0.94, "work_of_separation_J_per_m2": 0.53, "shortest_distance_across_A": 2.45, "interface_dipole_eV": 1.01, "alignment": "staggered (type II), with the lower conduction edge in Ba₂SnO₄ and the higher valence edge in CaCN₂"}, "standard_errors": {}, "definitions": {"valence_offset_eV": "The film's valence edge less the substrate's.", "conduction_offset_eV": "The film's conduction edge less the substrate's.", "work_of_separation_J_per_m2": "The energy to part the interface into two relaxed slabs, with the film still strained.", "shortest_distance_across_A": "The shortest distance between an atom of the substrate and one of the film.", "interface_dipole_eV": "How far joining raises the film's levels against the substrate's, from where a common vacuum level puts them."}, "search": ["the learned potential PET-MAD, with D3's dispersion, relaxed 32 placings, and has a work of separation of 0.56 J/m² for this one", "Ba₂SnO₄ ends, before relaxing and in one cell of its face, in BaO, SnO₂ at 2.1 Å", "CaCN₂ ends, before relaxing and in one cell of its face, in N, CaC at 0.5 Å, N at 1.0 Å, N at 2.9 Å"], "other_endings": [], "bonding": "shortest distance across 2.45 Å (Ca–O, the film's atom first); contacts within 1.17 times their covalent radii and 0.7 Å of both atoms' shortest: Ca–O 2.9 per nm² at 2.45–2.52 Å, N–Ba 5.8 per nm² at 2.82–3.25 Å, C–Ba 4.9 per nm² at 3.09–3.36 Å, Ca–Ba 1.9 per nm² at 3.32–3.47 Å", "structure": {"cell_A": [[4.144, 8.288, 0.0], [-8.288, 8.288, 0.0], [0.0, 0.0, 51.2]], "symbols": "O Ba Sn O O Ba O O Ba Sn O O Ba O O Ba Sn O O Ba O O Ba Sn O O Ba O O Ba Sn O O Ba O O Ba Sn O O Ba O O Ba Sn O O Ba O O Ba Sn O O Ba O O Ba Sn O O Ba O O Ba Sn O O Ba O O Ba Sn O O Ba O O Ba Sn O O Ba O O Ba Sn O O Ba O O Ba Sn O O Ba O O Ba Sn O O Ba O O Ba Sn O O Ba O O Ba Sn O O Ba O O Ba Sn O O Ba O N Ca C N N Ca C N N Ca C N N Ca C N N Ca C N N Ca C N N Ca C N N Ca C N N Ca C N N Ca C N N Ca C N N Ca C N N Ca C N N Ca C N N Ca C N N Ca C N N Ca C N N Ca C N N Ca C N N Ca C N N Ca C N N Ca C N N Ca C N N Ca C N N Ca C N N Ca C N N Ca C N N Ca C N N Ca C N N Ca C N N Ca C N N Ca C N N Ca C N N Ca C N N Ca C N", "substrate_atoms": 126, "positions_from_the_learned_potential_A": [[-0.0, 12.43, 6.89], [-2.07, 6.22, 6.99], [-0.0, 12.43, 8.93], [-2.07, 4.14, 8.93], [-4.15, 6.22, 8.93], [-2.08, 6.22, 10.88], [-4.14, 4.15, 11.0], [-2.07, 6.22, 13.5], [-4.14, 4.14, 13.62], [-2.07, 6.22, 15.57], [-4.14, 6.22, 15.57], [-2.07, 4.14, 15.57], [-0.0, 8.29, 17.51], [-2.07, 6.22, 17.64], [0.01, 12.37, 20.08], [-2.03, 6.24, 20.25], [-4.13, 4.16, 22.11], [-2.03, 4.12, 22.13], [-4.14, 6.23, 21.99], [-2.06, 6.1, 24.11], [-0.1, 8.33, 24.37], [-4.15, 8.29, 6.89], [-2.07, 10.36, 6.99], [-4.15, 8.29, 8.93], [-2.07, 8.29, 8.93], [-4.15, 10.36, 8.93], [-2.08, 10.36, 10.88], [-4.14, 8.29, 11.0], [-2.07, 10.36, 13.5], [-4.14, 8.29, 13.62], [-2.07, 10.36, 15.57], [-4.14, 10.36, 15.57], [-2.07, 8.29, 15.57], [-0.0, 12.43, 17.51], [-2.07, 10.36, 17.64], [-4.12, 8.42, 20.17], [-2.1, 10.34, 20.27], [-4.13, 8.28, 22.26], [-2.09, 8.29, 22.27], [-4.15, 10.35, 22.48], [-2.0, 10.52, 24.22], [-4.1, 4.25, 24.1], [-4.15, 12.43, 6.89], [-6.22, 6.22, 6.99], [-4.15, 12.43, 8.93], [-2.07, 12.43, 8.93], [-4.15, 14.5, 8.93], [-2.08, 14.5, 10.88], [-4.14, 12.44, 11.0], [-6.22, 6.22, 13.5], [-4.14, 12.43, 13.62], [-6.22, 6.22, 15.57], [-4.14, 14.5, 15.57], [-2.07, 12.43, 15.57], [-4.14, 8.29, 17.51], [-6.22, 6.22, 17.64], [-4.17, 12.33, 20.18], [-2.09, 14.51, 20.24], [-4.13, 12.43, 22.27], [-2.08, 12.42, 22.14], [-4.15, 14.5, 22.12], [-6.19, 6.22, 24.04], [-4.19, 7.96, 24.33], [4.14, 8.29, 6.89], [-6.22, 10.36, 6.99], [4.14, 8.29, 8.93], [-6.22, 8.29, 8.93], [-0.0, 2.07, 8.93], [-6.22, 10.36, 10.88], [-0.0, 0.0, 11.0], [-6.22, 10.36, 13.5], [-8.29, 8.29, 13.62], [-6.22, 10.36, 15.57], [0.0, 2.07, 15.57], [-6.22, 8.29, 15.57], [-4.14, 12.43, 17.51], [-6.22, 10.36, 17.64], [4.13, 8.26, 20.1], [-6.17, 10.37, 20.27], [4.12, 8.29, 22.15], [-6.21, 8.3, 22.19], [0.02, 2.07, 22.09], [-6.34, 10.19, 24.21], [-3.99, 12.65, 24.37], [-0.0, 4.15, 6.89], [2.07, 6.22, 6.99], [-0.0, 4.14, 8.93], [2.07, 4.14, 8.93], [-0.0, 6.22, 8.93], [2.07, 6.22, 10.88], [-0.0, 4.15, 11.0], [2.07, 6.22, 13.5], [0.0, 4.14, 13.62], [2.07, 6.22, 15.57], [0.0, 6.22, 15.57], [-6.22, 12.43, 15.57], [4.14, 8.29, 17.51], [2.07, 6.22, 17.64], [0.08, 4.21, 20.14], [2.06, 6.2, 20.26], [0.05, 4.12, 22.21], [-6.17, 12.42, 22.28], [0.01, 6.21, 22.28], [2.12, 6.28, 24.13], [4.07, 8.35, 24.15], [-0.0, 8.29, 6.89], [-2.07, 2.07, 6.99], [-0.0, 8.29, 8.93], [2.07, 8.29, 8.93], [-0.0, 10.36, 8.93], [2.07, 10.36, 10.88], [-0.0, 8.29, 11.0], [-2.07, 2.07, 13.5], [0.0, 8.29, 13.62], [-2.07, 2.07, 15.57], [0.0, 10.36, 15.57], [2.07, 8.29, 15.57], [-0.0, 4.14, 17.51], [-2.07, 2.07, 17.64], [-0.05, 8.26, 20.17], [2.06, 10.34, 20.24], [-0.04, 8.29, 22.26], [2.02, 8.31, 22.18], [0.01, 10.36, 22.22], [-2.13, 2.15, 24.09], [0.06, 4.0, 24.25], [-6.42, 7.08, 44.31], [-5.45, 9.28, 43.98], [-5.89, 6.01, 44.06], [0.45, 1.62, 43.78], [-5.43, 9.24, 41.57], [0.48, 1.56, 41.26], [-4.9, 8.19, 41.21], [-3.55, 13.77, 40.83], [0.59, 1.37, 38.8], [-4.31, 6.95, 38.36], [-7.21, 8.61, 38.37], [-6.73, 7.56, 37.93], [-4.13, 6.67, 35.94], [-6.55, 7.28, 35.51], [-6.13, 10.59, 35.51], [3.47, 7.89, 35.08], [-6.37, 7.0, 33.08], [-5.47, 9.26, 32.65], [-5.88, 5.95, 32.65], [0.41, 1.58, 32.22], [-5.38, 9.06, 30.18], [0.55, 1.34, 29.83], [-4.86, 8.04, 29.71], [-3.55, 13.59, 29.29], [0.52, 1.34, 27.23], [-4.26, 7.32, 26.74], [-7.25, 8.53, 26.94], [-6.72, 7.47, 26.67], [-0.62, 3.77, 44.31], [0.35, 5.96, 43.98], [-0.09, 2.7, 44.06], [-2.03, 6.59, 43.78], [0.37, 5.92, 41.57], [-2.0, 6.53, 41.26], [0.9, 4.87, 41.21], [-1.9, 2.17, 40.83], [-1.9, 6.34, 38.8], [1.49, 3.64, 38.36], [-1.41, 5.29, 38.37], [-0.93, 4.24, 37.93], [1.67, 3.36, 35.94], [-0.75, 3.96, 35.51], [-0.33, 7.28, 35.51], [-3.16, 4.57, 35.08], [-0.57, 3.68, 33.08], [0.33, 5.95, 32.65], [-0.08, 2.63, 32.65], [-2.08, 6.56, 32.22], [0.36, 5.78, 30.17], [-1.99, 6.45, 29.72], [0.88, 4.71, 29.86], [-1.84, 2.02, 29.72], [-1.99, 6.44, 27.04], [1.29, 3.68, 27.16], [-1.52, 5.3, 27.08], [-1.05, 4.18, 27.12], [-3.11, 8.74, 44.31], [-2.13, 10.93, 43.98], [-2.57, 7.67, 44.06], [-4.52, 11.56, 43.78], [-2.11, 10.89, 41.57], [-4.49, 11.51, 41.26], [-1.59, 9.85, 41.21], [-4.38, 7.14, 40.83], [-4.38, 11.32, 38.8], [-1.0, 8.61, 38.36], [-3.9, 10.27, 38.37], [-3.41, 9.22, 37.93], [-0.82, 8.33, 35.94], [-3.23, 8.94, 35.51], [-2.82, 12.25, 35.51], [-5.65, 9.54, 35.08], [-3.05, 8.65, 33.08], [-2.15, 10.92, 32.65], [-2.57, 7.61, 32.65], [-4.57, 11.53, 32.22], [-2.07, 10.74, 30.11], [-4.47, 11.34, 29.78], [-1.53, 9.71, 29.7], [-4.34, 7.04, 29.24], [-4.66, 11.18, 27.28], [-0.72, 8.55, 26.75], [-3.83, 10.3, 27.02], [-3.01, 9.43, 26.76], [2.69, 5.42, 44.31], [3.67, 7.62, 43.98], [-5.06, 12.64, 44.06], [1.28, 8.25, 43.78], [3.69, 7.58, 41.57], [1.31, 8.19, 41.26], [-4.08, 14.82, 41.21], [1.42, 3.83, 40.83], [1.42, 8.0, 38.8], [-3.48, 13.58, 38.36], [1.9, 6.95, 38.37], [2.39, 5.9, 37.93], [-3.3, 13.3, 35.94], [2.57, 5.62, 35.51], [2.98, 8.94, 35.51], [0.15, 6.23, 35.08], [-5.54, 13.63, 33.08], [3.65, 7.6, 32.65], [-5.05, 12.58, 32.65], [1.23, 8.21, 32.22], [-4.56, 15.66, 30.16], [1.33, 8.02, 29.86], [-4.06, 14.62, 29.72], [1.4, 3.65, 29.53], [1.55, 8.02, 27.42], [-3.6, 13.34, 26.81], [1.98, 6.9, 27.17], [2.38, 5.78, 26.87], [0.21, 10.4, 44.31], [-2.96, 4.3, 43.98], [0.74, 9.33, 44.06], [-1.2, 13.22, 43.78], [-2.94, 4.26, 41.57], [-1.18, 13.16, 41.26], [-2.42, 3.22, 41.21], [-1.07, 8.8, 40.83], [-1.07, 12.97, 38.8], [-1.83, 1.98, 38.36], [-0.58, 11.92, 38.37], [-0.1, 10.88, 37.93], [-1.65, 1.7, 35.94], [0.08, 10.59, 35.51], [-3.65, 5.62, 35.51], [-2.33, 11.2, 35.08], [0.26, 10.31, 33.08], [-2.98, 4.29, 32.65], [0.75, 9.26, 32.65], [-1.25, 13.19, 32.22], [-2.94, 4.17, 30.16], [-1.17, 13.03, 29.64], [-2.39, 3.1, 29.94], [-0.99, 8.68, 29.32], [-1.18, 12.87, 27.02], [-1.82, 1.99, 27.41], [-0.5, 11.86, 26.81], [0.13, 10.83, 26.62]], "relaxed_positions_A": [[-0.0, 12.43, 6.89], [-2.07, 6.22, 6.99], [-0.0, 12.43, 8.93], [-2.07, 4.14, 8.93], [-4.15, 6.22, 8.93], [-2.08, 6.22, 10.88], [-4.14, 4.15, 11.0], [-2.07, 6.22, 13.5], [-4.14, 4.14, 13.62], [-2.07, 6.22, 15.57], [-4.14, 6.22, 15.57], [-2.07, 4.14, 15.57], [0.0, 8.29, 17.51], [-2.07, 6.22, 17.64], [0.02, 12.37, 20.09], [-2.02, 6.23, 20.26], [-4.13, 4.15, 22.12], [-2.02, 4.11, 22.16], [-4.13, 6.23, 22.02], [-2.07, 6.08, 24.12], [-0.09, 8.33, 24.38], [-4.15, 8.29, 6.89], [-2.07, 10.36, 6.99], [-4.15, 8.29, 8.93], [-2.07, 8.29, 8.93], [-4.15, 10.36, 8.93], [-2.08, 10.36, 10.88], [-4.14, 8.29, 11.0], [-2.07, 10.36, 13.5], [-4.14, 8.29, 13.62], [-2.07, 10.36, 15.57], [-4.14, 10.36, 15.57], [-2.07, 8.29, 15.57], [0.0, 12.43, 17.51], [-2.07, 10.36, 17.64], [-4.12, 8.42, 20.18], [-2.09, 10.34, 20.28], [-4.13, 8.28, 22.27], [-2.08, 8.29, 22.28], [-4.14, 10.35, 22.48], [-1.99, 10.54, 24.23], [-4.11, 4.25, 24.11], [-4.15, 12.43, 6.89], [-6.22, 6.22, 6.99], [-4.15, 12.43, 8.93], [-2.07, 12.43, 8.93], [-4.15, 14.5, 8.93], [-2.08, 14.5, 10.88], [-4.14, 12.44, 11.0], [-6.22, 6.22, 13.5], [-4.14, 12.43, 13.62], [-6.22, 6.22, 15.57], [-4.14, 14.5, 15.57], [-2.07, 12.43, 15.57], [-4.14, 8.29, 17.51], [-6.22, 6.22, 17.64], [-4.16, 12.33, 20.19], [-2.09, 14.51, 20.24], [-4.13, 12.43, 22.28], [-2.07, 12.42, 22.15], [-4.14, 14.5, 22.13], [-6.18, 6.22, 24.03], [-4.2, 7.97, 24.35], [4.14, 8.29, 6.89], [-6.22, 10.36, 6.99], [4.14, 8.29, 8.93], [-6.22, 8.29, 8.93], [-0.0, 2.07, 8.93], [-6.22, 10.36, 10.88], [-0.0, 0.0, 11.0], [-6.22, 10.36, 13.5], [-8.29, 8.29, 13.62], [-6.22, 10.36, 15.57], [0.0, 2.07, 15.57], [-6.22, 8.29, 15.57], [-4.14, 12.43, 17.51], [-6.22, 10.36, 17.64], [4.13, 8.26, 20.11], [-6.17, 10.37, 20.28], [4.12, 8.29, 22.15], [-6.2, 8.3, 22.2], [0.02, 2.07, 22.11], [-6.32, 10.17, 24.22], [-3.99, 12.66, 24.38], [-0.0, 4.15, 6.89], [2.07, 6.22, 6.99], [-0.0, 4.14, 8.93], [2.07, 4.14, 8.93], [-0.0, 6.22, 8.93], [2.07, 6.22, 10.88], [-0.0, 4.15, 11.0], [2.07, 6.22, 13.5], [0.0, 4.14, 13.62], [2.07, 6.22, 15.57], [0.0, 6.22, 15.57], [-6.22, 12.43, 15.57], [4.14, 8.29, 17.51], [2.07, 6.22, 17.64], [0.08, 4.21, 20.16], [2.05, 6.2, 20.27], [0.06, 4.12, 22.23], [-6.17, 12.42, 22.29], [0.01, 6.21, 22.3], [2.12, 6.3, 24.13], [4.07, 8.34, 24.15], [-0.0, 8.29, 6.89], [-2.07, 2.07, 6.99], [-0.0, 8.29, 8.93], [2.07, 8.29, 8.93], [-0.0, 10.36, 8.93], [2.07, 10.36, 10.88], [-0.0, 8.29, 11.0], [-2.07, 2.07, 13.5], [0.0, 8.29, 13.62], [-2.07, 2.07, 15.57], [0.0, 10.36, 15.57], [2.07, 8.29, 15.57], [0.0, 4.14, 17.51], [-2.07, 2.07, 17.64], [-0.06, 8.25, 20.18], [2.07, 10.34, 20.25], [-0.04, 8.29, 22.27], [2.02, 8.31, 22.19], [0.01, 10.35, 22.22], [-2.1, 2.12, 24.09], [0.09, 3.99, 24.28], [-6.42, 7.05, 44.22], [-5.44, 9.24, 43.9], [-5.89, 5.98, 43.98], [0.46, 1.59, 43.7], [-5.43, 9.2, 41.49], [0.48, 1.53, 41.18], [-4.9, 8.16, 41.12], [-3.55, 13.74, 40.75], [0.59, 1.34, 38.71], [-4.31, 6.92, 38.28], [-7.21, 8.58, 38.28], [-6.72, 7.53, 37.85], [-4.13, 6.64, 35.85], [-6.55, 7.25, 35.42], [-6.13, 10.56, 35.42], [3.47, 7.85, 34.99], [-6.37, 6.96, 32.99], [-5.47, 9.23, 32.56], [-5.88, 5.92, 32.56], [0.41, 1.55, 32.13], [-5.39, 9.06, 30.12], [0.55, 1.33, 29.75], [-4.87, 8.03, 29.69], [-3.55, 13.56, 29.28], [0.47, 1.38, 27.19], [-4.28, 7.36, 26.74], [-7.29, 8.57, 26.93], [-6.74, 7.51, 26.69], [-0.62, 3.73, 44.22], [0.36, 5.93, 43.9], [-0.08, 2.67, 43.98], [-2.03, 6.56, 43.7], [0.37, 5.89, 41.49], [-2.0, 6.5, 41.18], [0.9, 4.84, 41.12], [-1.89, 2.14, 40.75], [-1.9, 6.31, 38.71], [1.49, 3.6, 38.28], [-1.41, 5.26, 38.28], [-0.92, 4.21, 37.85], [1.67, 3.32, 35.85], [-0.74, 3.93, 35.42], [-0.33, 7.25, 35.42], [-3.16, 4.54, 34.99], [-0.56, 3.65, 32.99], [0.33, 5.91, 32.56], [-0.08, 2.6, 32.56], [-2.08, 6.52, 32.13], [0.36, 5.77, 30.11], [-2.0, 6.44, 29.67], [0.88, 4.7, 29.8], [-1.85, 2.0, 29.71], [-2.01, 6.48, 27.04], [1.24, 3.71, 27.07], [-1.54, 5.33, 27.11], [-1.07, 4.22, 27.18], [-3.11, 8.71, 44.22], [-2.13, 10.9, 43.9], [-2.57, 7.64, 43.98], [-4.52, 11.53, 43.7], [-2.11, 10.86, 41.49], [-4.49, 11.47, 41.18], [-1.59, 9.81, 41.12], [-4.38, 7.11, 40.75], [-4.38, 11.28, 38.71], [-1.0, 8.58, 38.28], [-3.9, 10.23, 38.28], [-3.41, 9.19, 37.85], [-0.82, 8.3, 35.85], [-3.23, 8.9, 35.42], [-2.82, 12.22, 35.42], [-5.65, 9.51, 34.99], [-3.05, 8.62, 32.99], [-2.15, 10.89, 32.56], [-2.56, 7.57, 32.56], [-4.57, 11.5, 32.13], [-2.08, 10.73, 30.06], [-4.48, 11.33, 29.71], [-1.53, 9.7, 29.68], [-4.35, 7.01, 29.24], [-4.72, 11.18, 27.22], [-0.73, 8.57, 26.73], [-3.87, 10.31, 27.0], [-3.02, 9.45, 26.79], [2.69, 5.39, 44.22], [3.67, 7.59, 43.9], [-5.06, 12.61, 43.98], [1.29, 8.22, 43.7], [3.69, 7.55, 41.49], [1.31, 8.16, 41.18], [-4.07, 14.79, 41.12], [1.42, 3.8, 40.75], [1.42, 7.97, 38.71], [-3.48, 13.55, 38.28], [1.91, 6.92, 38.28], [2.39, 5.87, 37.85], [-3.3, 13.27, 35.85], [2.57, 5.59, 35.42], [2.99, 8.9, 35.42], [0.16, 6.2, 34.99], [-5.54, 13.59, 32.99], [3.65, 7.57, 32.56], [-5.05, 12.55, 32.56], [1.24, 8.18, 32.13], [-4.56, 15.65, 30.1], [1.33, 8.0, 29.8], [-4.06, 14.61, 29.69], [1.39, 3.63, 29.48], [1.55, 8.06, 27.36], [-3.63, 13.35, 26.78], [1.97, 6.93, 27.15], [2.37, 5.8, 26.89], [0.21, 10.36, 44.22], [-2.96, 4.27, 43.9], [0.74, 9.3, 43.98], [-1.2, 13.19, 43.7], [-2.94, 4.23, 41.49], [-1.17, 13.13, 41.18], [-2.42, 3.18, 41.12], [-1.06, 8.77, 40.75], [-1.07, 12.94, 38.71], [-1.82, 1.95, 38.28], [-0.58, 11.89, 38.28], [-0.09, 10.84, 37.85], [-1.64, 1.67, 35.85], [0.08, 10.56, 35.42], [-3.64, 5.59, 35.42], [-2.33, 11.17, 34.99], [0.26, 10.28, 32.99], [-2.98, 4.26, 32.56], [0.75, 9.23, 32.56], [-1.25, 13.15, 32.13], [-2.95, 4.16, 30.1], [-1.18, 13.02, 29.59], [-2.4, 3.08, 29.92], [-0.98, 8.66, 29.31], [-1.2, 12.91, 27.02], [-1.86, 2.04, 27.4], [-0.54, 11.88, 26.83], [0.09, 10.84, 26.65]], "largest_force_eV_per_A": 0.071}, "notes_on_the_results": {"warnings": ["In the slab of CaCN₂, the elements' potentials have shifted from the bulk's by amounts that differ by 0.26 eV, and their mean places its edges."]}, "run_times": ["structure search with the learned potential PET-MAD and D3 (266 atoms): 942 s on 16 vCPUs (AMD EPYC).", "r²SCAN+rVV10 potentials and edges of a bulk crystal in our DFT code, 2 runs (4 to 7 atoms): 5 s each on 16 vCPUs (AMD EPYC).", "HSE06 band edges of a bulk crystal in our DFT code, 2 runs (4 to 7 atoms): 8 s each on 16 vCPUs (Intel Xeon).", "r²SCAN+rVV10 relaxation of a slab in our DFT code, 3 runs (126 to 266 atoms): 60 to 1,541 s each on 16 vCPUs (AMD EPYC, Intel Xeon).", "r²SCAN+rVV10 single point of a slab in our DFT code, 3 runs (126 to 266 atoms): 67 to 687 s each on 16 vCPUs (AMD EPYC, Intel Xeon)."]}